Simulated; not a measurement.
{"series": "The 180° wall on (100), with the tetragonal pattern reversed and the polar layers in register, moving so that the threefold oxygens pass through the cations' plane, into the next tetrahedron along c, with H in place of O, with a charge of +1, at (0.25, 0.75, 0.25) of the non-polar parent's cell, in a supercell of 192 sites", "what_changes": "the crystal", "about": "These values are gathered from the members' own records, and the series may have further members that aren't given here. A pair of members is compared in the methods that have both. The methods disagree on it if two put it in opposite orders, each by more than any stated margin, and it's otherwise too close to tell if one is within that margin. Signs are counted likewise. A percentage is null where the mean size is within the margin. Agreement between methods doesn't show that they're right.", "quantities": [{"quantity": "the defect's binding energy to the wall, in eV", "methods_and_checks": ["Plane-wave PAW DFT at 0 K in the DFT code. The structures are r²SCAN+rVV10's, and the other methods are single points on those, scaled to their own lattices. No measured binding energy was found. In cells of 1.5 to 2.25 times the area, those of 54 cases in wurtzites changed on average by 7% of their mean size (one more took another form), three in PbTiO₃ by 27% and nine in HfO₂ by 23%."], "members": [{"member": "HfO₂", "note": "At 1 of its places the flat wall was no minimum, and all or part of it moved with no barrier.", "r²SCAN+rVV10": 0.411, "r²SCAN": 0.431, "PBEsol": 0.391, "LDA": 0.384, "HSE06": 0.45}, {"member": "Hf₀.₅Zr₀.₅O₂ (ordered, in planes that alternate along c)", "note": "At 1 of its places the flat wall was no minimum, and all or part of it moved with no barrier.", "r²SCAN+rVV10": 0.398, "r²SCAN": 0.418, "PBEsol": 0.379, "LDA": 0.373, "HSE06": 0.439}], "agreement": {"margin": 0.02, "all methods": {"on_each_member's_sign": {"agree": 2, "disagree": 0}, "on_each_pair's_order": {"agree": 0, "disagree": 0, "too_close_to_tell": 1}}, "r²SCAN against r²SCAN+rVV10": {"on_each_member's_sign": {"agree": 2, "disagree": 0}, "on_each_pair's_order": {"agree": 0, "disagree": 0, "too_close_to_tell": 1}, "mean_difference": 0.02, "mean_absolute_difference_as_percent_of_the_mean_size": 4.9, "mean_absolute_difference_in_changes_between_members_as_percent_of_their_mean_size": null}, "PBEsol against r²SCAN+rVV10": {"on_each_member's_sign": {"agree": 2, "disagree": 0}, "on_each_pair's_order": {"agree": 0, "disagree": 0, "too_close_to_tell": 1}, "mean_difference": -0.0195, "mean_absolute_difference_as_percent_of_the_mean_size": 4.8, "mean_absolute_difference_in_changes_between_members_as_percent_of_their_mean_size": null}, "LDA against r²SCAN+rVV10": {"on_each_member's_sign": {"agree": 2, "disagree": 0}, "on_each_pair's_order": {"agree": 0, "disagree": 0, "too_close_to_tell": 1}, "mean_difference": -0.026, "mean_absolute_difference_as_percent_of_the_mean_size": 6.4, "mean_absolute_difference_in_changes_between_members_as_percent_of_their_mean_size": null}, "HSE06 against r²SCAN+rVV10": {"on_each_member's_sign": {"agree": 2, "disagree": 0}, "on_each_pair's_order": {"agree": 0, "disagree": 0, "too_close_to_tell": 1}, "mean_difference": 0.04, "mean_absolute_difference_as_percent_of_the_mean_size": 9.9, "mean_absolute_difference_in_changes_between_members_as_percent_of_their_mean_size": null}}}, {"quantity": "the highest climb to pass the defect, in the harder direction, less the clean wall's barrier, in eV", "methods_and_checks": ["Plane-wave PAW DFT at 0 K in the DFT code. The structures are r²SCAN+rVV10's, and the other methods are single points on those, scaled to their own lattices. These barriers are for a periodic cell, and none has been checked against a measurement. In AlN eight defects' effects on one changed by 100% of their mean size, on average, in a cell of twice the area."], "members": [{"member": "HfO₂", "note": "At 1 of its places the flat wall was no minimum, and all or part of it moved with no barrier. Switching carries the defect along, and a wall that leaves it behind wasn't calculated.", "r²SCAN+rVV10": 0.436, "r²SCAN": 0.454, "PBEsol": 0.416, "LDA": 0.411, "HSE06": 0.475}, {"member": "Hf₀.₅Zr₀.₅O₂ (ordered, in planes that alternate along c)", "note": "At 1 of its places the flat wall was no minimum, and all or part of it moved with no barrier. Switching carries the defect along, and a wall that leaves it behind wasn't calculated.", "r²SCAN+rVV10": 0.428, "r²SCAN": 0.447, "PBEsol": 0.411, "LDA": 0.406, "HSE06": 0.471}], "agreement": {"margin": 0.02, "all methods": {"on_each_member's_sign": {"agree": 2, "disagree": 0}, "on_each_pair's_order": {"agree": 0, "disagree": 0, "too_close_to_tell": 1}}, "r²SCAN against r²SCAN+rVV10": {"on_each_member's_sign": {"agree": 2, "disagree": 0}, "on_each_pair's_order": {"agree": 0, "disagree": 0, "too_close_to_tell": 1}, "mean_difference": 0.0185, "mean_absolute_difference_as_percent_of_the_mean_size": 4.3, "mean_absolute_difference_in_changes_between_members_as_percent_of_their_mean_size": null}, "PBEsol against r²SCAN+rVV10": {"on_each_member's_sign": {"agree": 2, "disagree": 0}, "on_each_pair's_order": {"agree": 0, "disagree": 0, "too_close_to_tell": 1}, "mean_difference": -0.0185, "mean_absolute_difference_as_percent_of_the_mean_size": 4.3, "mean_absolute_difference_in_changes_between_members_as_percent_of_their_mean_size": null}, "LDA against r²SCAN+rVV10": {"on_each_member's_sign": {"agree": 2, "disagree": 0}, "on_each_pair's_order": {"agree": 0, "disagree": 0, "too_close_to_tell": 1}, "mean_difference": -0.0235, "mean_absolute_difference_as_percent_of_the_mean_size": 5.4, "mean_absolute_difference_in_changes_between_members_as_percent_of_their_mean_size": null}, "HSE06 against r²SCAN+rVV10": {"on_each_member's_sign": {"agree": 2, "disagree": 0}, "on_each_pair's_order": {"agree": 0, "disagree": 0, "too_close_to_tell": 1}, "mean_difference": 0.041, "mean_absolute_difference_as_percent_of_the_mean_size": 9.5, "mean_absolute_difference_in_changes_between_members_as_percent_of_their_mean_size": null}}}]}